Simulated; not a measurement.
{"material": "P6₃/mmc Mg(0001) on P6₃/mmc MoS₂(0001)", "family": "metals on semiconductors and insulators", "design": {"substrate": "MoS2", "film": "Mg", "fit": 1}, "method": "One abrupt interface between two stoichiometric slabs in vacuum, at 0 K, with the film strained to the substrate. Each crystal was relaxed beforehand in r²SCAN+rVV10 in VASP. The learned potential PET-MAD ranked its faces and endings, and with D3 chose the arrangement, and but for a ferromagnet set the film's thinning and inner displacements and each slab's far face, which DFT holds as they are. r²SCAN+rVV10 in our DFT code (PAW, 480 eV, dipole correction) relaxed up to 6 Å on each side of the interface, and the same atoms of each slab alone, for up to three pairs of endings. The values are those of the pair with the highest work of separation less what its two cuts cost in the potential. Band edges are those of the unstrained bulk crystals in HSE06, plus any spin–orbit shift from r²SCAN in VASP, lined up by the atoms' potentials in each slab's middle, and followed to the interface along any field there.", "check_against_measurements": {"summary": "The barriers were compared with published measurements on 249 pairs, whatever face was measured and with a pair's two barriers related by its measured gap, and were 0.45 eV off for electrons and 0.53 for holes (root mean square), with the largest misses on wide gaps. Their differences between two substrates under one metal beat predicting none, though for electrons only narrowly without the gaps of over 5 eV, but those between two metals on one substrate didn't: they were 0.44 eV off against 0.38, though 70% of those measured at 0.2 eV or more had the right sign. The works were compared with those of 62 pairs, mostly from liquid drops on ceramics or glass and then raised by 28% (the median by which the solid metals' calculated surface energies exceed their liquids' measured surface tensions), and were 0.76 J/m² too high on average, most of all on nitrides, SiC and diamond, and their differences were worse than predicting none (1.04 against 0.54 J/m²). The dipole is unchecked. Where two metals' barriers were calculated to differ by 0.65 eV or more, the measured difference was typically a third of that, so a ranking of metals is the calculation's, and may not hold in real contacts. The 25 electron barriers that were calculated at 0.6 eV or less, with 1.5 eV or more for holes, were 0.5 eV too low on average. About a fifth of the library was added after this comparison: most of its magnets, ordered alloys and semimetals, every crystal of over 24 atoms, and those with Pr, Nd or a noble gas. Eleven electron barriers with those metals, seven of them Cr's, were then 0.77 eV off, or 0.43 without Cr on BN, which was 2.2 eV too low. Three more were stopped unfinished.", "properties": {"electron barrier": {"bar": "missed, with an error in a change of substrate of 0.63 eV, against a bar of 0.40 and 1.31 for predicting no change", "least_change_taken_as_resolved": "0.65 eV"}, "hole barrier": {"bar": "missed, with an error in a change of substrate of 0.80 eV, against a bar of 0.40 and 1.71 for predicting no change", "least_change_taken_as_resolved": "0.8 eV"}}, "failed": {"a barrier's change between two metals on one substrate": "an error of 0.44 eV, against a bar of 0.40 and 0.38 for predicting no change", "work of separation": "an error in a change of 1.04 J/m², against a bar of 0.45 and 0.54 for predicting no change"}}, "known_limit": "Against measurements of liquid metals on crystals with a gap, this method's works of separation did worse than predicting no change. They are those of ideal, clean faces, and can be many times the measured ones, above all on diamond, SiC and nitrides.", "warnings": ["Nothing tests whether the two crystals would react, or whether this interface could be grown. Other faces, endings or oxygen contents can give very different values."], "substrate": {"formula": "MoS2", "space_group": "P6_3/mmc", "lattice_lengths_A": [3.175, 3.175, 12.402], "face": "(0001)", "cells_in_the_ending": 1, "outer_planes_before_relaxing": "S, Mo at 1.6 Å", "hse06_gap_eV": 1.45, "spin_orbit_coupling_included": true, "bare_ionisation_energy_eV": 5.73, "bare_electron_affinity_eV": 4.29}, "film": {"formula": "Mg", "space_group": "P6_3/mmc", "lattice_lengths_A": [3.142, 3.142, 5.236], "face": "(0001)", "cells_in_the_ending": 1, "outer_planes_before_relaxing": "Mg, Mg at 2.6 Å", "bare_work_function_eV": 3.88}, "fit": "1 cell of Mg(0001) on 1 of MoS₂(0001), with [2-1-10] along [11-20], in 8.7 Å² and 17 atoms; the film is strained by +1.1% and +1.1% in the plane and −0.4% along its normal", "values": {"electron_barrier_eV": 0.49, "hole_barrier_eV": 0.96, "work_of_separation_J_per_m2": 0.68, "shortest_distance_across_A": 2.63, "interface_dipole_eV": -0.89}, "standard_errors": {}, "definitions": {"electron_barrier_eV": "The substrate's conduction edge less the Fermi level.", "hole_barrier_eV": "The Fermi level less the substrate's valence edge.", "work_of_separation_J_per_m2": "The energy to part the interface into two relaxed slabs, with the film still strained.", "shortest_distance_across_A": "The shortest distance between an atom of the substrate and one of the film.", "interface_dipole_eV": "How far joining raises the film's levels against the substrate's, from where a common vacuum level puts them."}, "search": ["the learned potential PET-MAD, with D3's dispersion, relaxed 32 placings, and has a work of separation of 0.93 J/m² for this one", "MoS₂ ends, before relaxing and in one cell of its face, in S, Mo at 1.6 Å", "Mg ends, before relaxing and in one cell of its face, in Mg, Mg at 2.6 Å"], "other_endings": [], "bonding": "shortest distance across 2.63 Å (Mg–S, the film's atom first); contacts within 1.17 times their covalent radii and 0.7 Å of both atoms' shortest: Mg–S 11.5 per nm² at 2.63 Å", "structure": {"cell_A": [[3.175, 0.0, 0.0], [-1.587, 2.749, 0.0], [0.0, 0.0, 48.0]], "symbols": "S Mo S S Mo S S Mo S S Mo S Mg Mg Mg Mg Mg", "substrate_atoms": 12, "positions_from_the_learned_potential_A": [[1.59, 0.92, 6.78], [-0.0, 1.83, 8.34], [1.59, 0.92, 9.9], [-0.0, 1.83, 12.94], [1.59, 0.92, 14.5], [-0.0, 1.83, 16.06], [1.59, 0.92, 19.15], [-0.0, 1.83, 20.7], [1.59, 0.92, 22.26], [0.02, 1.84, 25.22], [1.6, 0.92, 26.79], [0.02, 1.84, 28.34], [0.07, 1.86, 41.22], [0.07, 0.02, 38.61], [0.07, 1.86, 36.03], [0.07, 0.02, 33.46], [0.06, 1.86, 30.94]], "relaxed_positions_A": [[1.59, 0.92, 6.78], [-0.0, 1.83, 8.34], [1.59, 0.92, 9.9], [0.0, 1.83, 12.94], [1.59, 0.92, 14.5], [0.0, 1.83, 16.06], [1.59, 0.92, 19.15], [0.0, 1.83, 20.7], [1.59, 0.92, 22.26], [0.02, 1.85, 25.26], [1.6, 0.93, 26.81], [0.02, 1.85, 28.39], [0.06, 1.86, 41.36], [0.06, 0.02, 38.76], [0.06, 1.86, 36.17], [0.06, 0.02, 33.59], [0.05, 1.85, 31.01]], "largest_force_eV_per_A": 0.012}, "run_times": ["structure search with the learned potential PET-MAD and D3 (17 atoms): 70 s on 16 vCPUs (AMD EPYC).", "r²SCAN+rVV10 potentials and edges of a bulk crystal in our DFT code (6 atoms): 5 s on 16 vCPUs (Intel Xeon).", "HSE06 band edges of a bulk crystal in our DFT code (6 atoms): 6 s on 16 vCPUs (AMD EPYC).", "r²SCAN+rVV10 relaxation of a slab in our DFT code, 3 runs (5 to 17 atoms): 9 to 23 s each on 16 vCPUs (AMD EPYC).", "r²SCAN+rVV10 single point of a slab in our DFT code, 3 runs (5 to 17 atoms): 5 to 23 s each on 16 vCPUs (AMD EPYC, Intel Xeon)."]}